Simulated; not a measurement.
{"series": "Thermal ALD from Ir(EtCp)(chd) and O2", "what_changes": "the film or its face", "about": "These values are gathered from the members' own records, and the series may have further members that aren't given here. A pair of members is compared in the methods that have both. The methods disagree on it if two put it in opposite orders, each by more than any stated margin, and it's otherwise too close to tell if one is within that margin. Signs are counted likewise. A percentage is null where the mean size is within the margin. Agreement between methods doesn't show that they're right.", "quantities": [{"quantity": "the lowest temperature at which the film grows, limited or not, in K", "methods_and_checks": ["Our own mean-field simulations of thermal ALD on one face of the film, every 25 °C from 50 to 650 °C, with rate constants from plane-wave DFT: rev-vdW-DF2's structures and vibrations, and each functional's single points. Doses are 10 Pa of the precursor for 2 s and 100 Pa of each co-reactant for 10 s. optB88-vdW is close kin to rev-vdW-DF2, and RPBE has no dispersion, which can give a molecule a false barrier to landing. The model has only the film's own surface and buries free carbon only where a quantity says so, so it can miss the decomposition that ends a real window. It assumes that by-products never return, so that an uphill cycle can run, that a dose of Si or B limits itself, and that just one layer of a compound film can react in a cycle, and mixes freely. It also assumes that H and a co-reactant's own species don't crowd the precursor's, though in DFT's layers they do. Many windows rest on that, so a note gives rev-vdW-DF2's value with shared crowding where it differs. Each cycle has its own list of steps, whose choice can change a carbon-bearing precursor's growth hundreds of times, and decide whether there is any. A full layer can jam, since a step's products need their whole size in it, which can give a false lack of growth. Growth can be very sensitive to those sizes: making one residue 7% smaller cut one cycle's a hundredfold, and giving fragments that differ only in H their own sizes, in place of one, moved some onsets by over 200 K, in several functionals alike. Growth counts as the film's where it's near its composition, the precursor doesn't go on depositing with its residues, and no one foreign solid stays favoured, with over one atom a nm² of its foreign elements on the face, through all the doses (in unlimited growth, the precursor's) of the last cycle, or of most of the last ones where they swing. One usually is after some dose, so a real film may be impure. Growth doesn't count as self-limited where a longer dose of the precursor, or of a co-reactant with Al or Zn, was found to raise the deposit steeply, to several layers. All four functionals put every checked deposition from a halide, a carbonyl or RuO4 too far uphill, by about half of its enthalpy's mean size, so a lack of growth, or etching, may be false even where they agree. This model missed our pass mark against published processes (70% of each outcome right, and temperatures within 50 K, better than guessing their median and 75% in order). So did an earlier version, whose cases guided its changes. It ran at its own doses, on flat faces, and is fitted to no case, but wasn't built blind to any. Growth counted, self-limited or not, at any temperature that the paper tried, unless one foreign solid stayed favoured. The figures are rev-vdW-DF2's. Its new cases are too few for a pass. Of 6 processes that grew the metal, it grew it in 3, but all of those are just old cases with one more dose. In 6 that grew an oxide or a nitride, it grew no metal, but nothing else either. For 7 precursors, its temperatures of decomposition were a mean 219 K from the published ones (42% of the absolute temperature; +162 K with its sign), or 120 K (23%; +40 K) if their carbon can become graphite, against 85 K for guessing their median. Many of the published ones are only upper bounds, and one is disputed. On the old cases, which are no test of the changes, it grew the metal in 19 of the 24 that did (RPBE in 4, and rev-vdW-DF2 in 2 if every adsorbate crowds every other), and wrongly in 3 of the 11 that didn't. It was off by 78 K (16%; +58 K) in 18 lowest reported temperatures of growth, against 47 K for guessing, and by 267 K (50%; +255 K) in 8 of decomposition, or 126 K (24%; +37 K) with graphite, against 86 K. Temperatures outside 50 to 650 °C count as those ends, and without graphite 9 of the 15 precursors didn't decompose below 650 °C. Most of the processes that grew the metal burn the ligands of Ru, Rh or Ir, and none confirms the model's growth from a chloride, or of a silicide or an aluminide. The model also missed our pass mark on published processes for Co, Cu, Ni, Pt, W and four nitrides, with no silicide or aluminide among them. They were listed beforehand, but the model was then changed after runs on closely related cycles, and a few weren't calculated. In rev-vdW-DF2 it grew the metal in 13 of 15 that did (7 if every adsorbate crowds every other, and 4 in RPBE), though two of those were only a Cu precursor's own decomposition. The count stayed at 13 until more of nitrogen's steps were added, which made it 14, but that came after these results had been seen, so the gain is no test. It grew the metal in just 2 of 12 more that had been set aside as poorer tests. It grew a conducting nitride in 2 of 10 that did, and only from 450 °C. Of 28 that gave an oxide, another nitride or nothing, it wrongly grew the conductor in 11 (4 with that crowding), and nothing in 14. With O₂ or O₃ as the only co-reactant, all 12 processes of Co, Cu, Ni and W really gave oxides, but it gave the metal in 7. It was off by a mean 122 K (23% of the absolute temperature; +89 K with its sign) in 11 lowest reported temperatures of growth, most of all on the nitrides, against 79 K for guessing their median. In 11 temperatures of decomposition, many only bounds and none on Cu or Ni, it was off by 264 K (51%; +264 K), or 135 K (26%; +84 K) with graphite, against 66 K. Those figures count as 650 °C the 2 that didn't grow below that, and the 7 that didn't decompose (1 with graphite)."], "members": [{"member": "Ir(100)", "note": "None up to 923 K in RPBE. With shared crowding, none. The cycles already deposit from 348 K in rev-vdW-DF2 (solid IrO2) and 398 K in optB88-vdW (solid IrO2), and only the favouring of that solid keeps this from counting. How much of it would form wasn't calculated. At 225 °C rev-vdW-DF2 favours solid C after Ir(EtCp)(chd), by 0.38 eV an atom; and IrO2 after O2, by 0.49 eV an atom. The model keeps such atoms on top, for another dose to remove, so a real film may be less pure, or that solid. The precursor's carbon has no sink in the model's main runs, so any that stays shuts the face, and limits the growth by assumption. A lack of deposition by the precursor alone, or a window's upper end, is therefore no sign that it's stable. In the other limit, if its carbon can also become graphite with no barrier, which may be too easy, the precursor alone first goes on depositing at 300 °C in rev-vdW-DF2. Only bare C atoms and chains become graphite, so any other fragments can jam the face, and delay that by over 100 K. IrO2 or IrO3 leaves as fast as its vapour pressure in the model allows at 325 to 650 °C in rev-vdW-DF2; 500 to 650 °C in r²SCAN+rVV10; 350 to 650 °C in optB88-vdW. That rate is an upper bound, and the pressure can be several powers of ten off, so any etching, onset or end of growth there is unsure. Up to 400 °C the film is etched as IrO3 in only some functionals (400 °C in rev-vdW-DF2; 400 °C in optB88-vdW; 50 to 400 °C in RPBE), so that may be their error. At 50 °C that gas's vapour pressure is about 1e-21 Pa in rev-vdW-DF2, 1e-30 Pa in r²SCAN+rVV10, 1e-22 Pa in optB88-vdW and 1e2 Pa in RPBE.", "rev-vdW-DF2": 373.0, "r²SCAN+rVV10": 448.0, "optB88-vdW": 423.0}, {"member": "Ir(111)", "note": "None up to 923 K in RPBE. With shared crowding, none. The cycles already deposit from 548 K in optB88-vdW (solid IrO2), and only the favouring of that solid keeps this from counting. How much of it would form wasn't calculated. At 325 °C rev-vdW-DF2 favours solid C after Ir(EtCp)(chd), by 0.67 eV an atom; and IrO2 after O2, by 0.40 eV an atom. The model keeps such atoms on top, for another dose to remove, so a real film may be less pure, or that solid. The precursor's carbon has no sink in the model's main runs, so any that stays shuts the face, and limits the growth by assumption. A lack of deposition by the precursor alone, or a window's upper end, is therefore no sign that it's stable. In the other limit, if its carbon can also become graphite with no barrier, which may be too easy, the precursor alone first goes on depositing at 350 °C in rev-vdW-DF2. Only bare C atoms and chains become graphite, so any other fragments can jam the face, and delay that by over 100 K. IrO2 or IrO3 leaves as fast as its vapour pressure in the model allows at 325 to 650 °C in rev-vdW-DF2; 500 to 650 °C in r²SCAN+rVV10; 325 to 650 °C in optB88-vdW. That rate is an upper bound, and the pressure can be several powers of ten off, so any etching, onset or end of growth there is unsure. Up to 400 °C the film is etched as IrO3 in only some functionals (375 to 400 °C in rev-vdW-DF2; 50 to 400 °C in RPBE), so that may be their error. At 50 °C that gas's vapour pressure is about 1e-21 Pa in rev-vdW-DF2, 1e-30 Pa in r²SCAN+rVV10, 1e-22 Pa in optB88-vdW and 1e2 Pa in RPBE.", "rev-vdW-DF2": 548.0, "r²SCAN+rVV10": 573.0, "optB88-vdW": 573.0}, {"member": "Ir(211)", "note": "None up to 923 K in optB88-vdW. With shared crowding, none. The cycles already deposit from 648 K in r²SCAN+rVV10 (solid IrO2) and 323 K in optB88-vdW (solid C), and only the favouring of that solid keeps this from counting. How much of it would form wasn't calculated. At 425 °C rev-vdW-DF2 favours solid C after Ir(EtCp)(chd), by 0.74 eV an atom; and IrO2 after O2, by 0.32 eV an atom. The model keeps such atoms on top, for another dose to remove, so a real film may be less pure, or that solid. In the model all sites are alike, and each fragment and top has the best place that was found, so on this face every site can act as the step's edge, and the terraces have no paths of their own. As the precursor lands, a ligand already lets go of much of its hold on the metal, so its binding includes that, and its first barriers aren't those of the whole molecule. Whether a search finds such a form is partly chance, and can make similar precursors' binding differ by over 2 eV. The precursor's carbon has no sink in the model's main runs, so any that stays shuts the face, and limits the growth by assumption. A lack of deposition by the precursor alone, or a window's upper end, is therefore no sign that it's stable. In the other limit, if its carbon can also become graphite with no barrier, which may be too easy, the precursor alone first goes on depositing at 50 °C in rev-vdW-DF2. Only bare C atoms and chains become graphite, so any other fragments can jam the face, and delay that by over 100 K. IrO2 or IrO3 leaves as fast as its vapour pressure in the model allows at 325 to 650 °C in rev-vdW-DF2; 500 to 650 °C in r²SCAN+rVV10; 325 to 650 °C in optB88-vdW. That rate is an upper bound, and the pressure can be several powers of ten off, so any etching, onset or end of growth there is unsure. Growth counts as self-limited at 175 to 300 °C in optB88-vdW, though it's unlimited at a lower temperature. Only thresholds tell the two apart, so it may still rise in step with the dose. Up to 400 °C the film is etched as IrO3 in only some functionals (375 to 400 °C in rev-vdW-DF2; 400 °C in optB88-vdW; 225 to 400 °C in RPBE), so that may be their error. At 225 °C that gas's vapour pressure is about 1e-9 Pa in rev-vdW-DF2, 1e-16 Pa in r²SCAN+rVV10, 1e-10 Pa in optB88-vdW and 1e5 Pa in RPBE. In rev-vdW-DF2 at 125 to 475 °C the cycles leave over 1.5 units of adsorbed oxide on each nm². It's crowded by its footprint, a rough rule on which the growth can depend strongly.", "r²SCAN+rVV10": 673.0, "RPBE": 373.0}]}, {"quantity": "the lowest temperature at which one dose of the precursor by itself leaves a C atom a nm² in broken ligands, in K", "methods_and_checks": ["Our own mean-field simulations of thermal ALD on one face of the film, every 25 °C from 50 to 650 °C, with rate constants from plane-wave DFT: rev-vdW-DF2's structures and vibrations, and each functional's single points. Doses are 10 Pa of the precursor for 2 s and 100 Pa of each co-reactant for 10 s. optB88-vdW is close kin to rev-vdW-DF2, and RPBE has no dispersion, which can give a molecule a false barrier to landing. The model has only the film's own surface and buries free carbon only where a quantity says so, so it can miss the decomposition that ends a real window. It assumes that by-products never return, so that an uphill cycle can run, that a dose of Si or B limits itself, and that just one layer of a compound film can react in a cycle, and mixes freely. It also assumes that H and a co-reactant's own species don't crowd the precursor's, though in DFT's layers they do. Many windows rest on that, so a note gives rev-vdW-DF2's value with shared crowding where it differs. Each cycle has its own list of steps, whose choice can change a carbon-bearing precursor's growth hundreds of times, and decide whether there is any. A full layer can jam, since a step's products need their whole size in it, which can give a false lack of growth. Growth can be very sensitive to those sizes: making one residue 7% smaller cut one cycle's a hundredfold, and giving fragments that differ only in H their own sizes, in place of one, moved some onsets by over 200 K, in several functionals alike. Growth counts as the film's where it's near its composition, the precursor doesn't go on depositing with its residues, and no one foreign solid stays favoured, with over one atom a nm² of its foreign elements on the face, through all the doses (in unlimited growth, the precursor's) of the last cycle, or of most of the last ones where they swing. One usually is after some dose, so a real film may be impure. Growth doesn't count as self-limited where a longer dose of the precursor, or of a co-reactant with Al or Zn, was found to raise the deposit steeply, to several layers. All four functionals put every checked deposition from a halide, a carbonyl or RuO4 too far uphill, by about half of its enthalpy's mean size, so a lack of growth, or etching, may be false even where they agree. This model missed our pass mark against published processes (70% of each outcome right, and temperatures within 50 K, better than guessing their median and 75% in order). So did an earlier version, whose cases guided its changes. It ran at its own doses, on flat faces, and is fitted to no case, but wasn't built blind to any. Growth counted, self-limited or not, at any temperature that the paper tried, unless one foreign solid stayed favoured. The figures are rev-vdW-DF2's. Its new cases are too few for a pass. Of 6 processes that grew the metal, it grew it in 3, but all of those are just old cases with one more dose. In 6 that grew an oxide or a nitride, it grew no metal, but nothing else either. For 7 precursors, its temperatures of decomposition were a mean 219 K from the published ones (42% of the absolute temperature; +162 K with its sign), or 120 K (23%; +40 K) if their carbon can become graphite, against 85 K for guessing their median. Many of the published ones are only upper bounds, and one is disputed. On the old cases, which are no test of the changes, it grew the metal in 19 of the 24 that did (RPBE in 4, and rev-vdW-DF2 in 2 if every adsorbate crowds every other), and wrongly in 3 of the 11 that didn't. It was off by 78 K (16%; +58 K) in 18 lowest reported temperatures of growth, against 47 K for guessing, and by 267 K (50%; +255 K) in 8 of decomposition, or 126 K (24%; +37 K) with graphite, against 86 K. Temperatures outside 50 to 650 °C count as those ends, and without graphite 9 of the 15 precursors didn't decompose below 650 °C. Most of the processes that grew the metal burn the ligands of Ru, Rh or Ir, and none confirms the model's growth from a chloride, or of a silicide or an aluminide. The model also missed our pass mark on published processes for Co, Cu, Ni, Pt, W and four nitrides, with no silicide or aluminide among them. They were listed beforehand, but the model was then changed after runs on closely related cycles, and a few weren't calculated. In rev-vdW-DF2 it grew the metal in 13 of 15 that did (7 if every adsorbate crowds every other, and 4 in RPBE), though two of those were only a Cu precursor's own decomposition. The count stayed at 13 until more of nitrogen's steps were added, which made it 14, but that came after these results had been seen, so the gain is no test. It grew the metal in just 2 of 12 more that had been set aside as poorer tests. It grew a conducting nitride in 2 of 10 that did, and only from 450 °C. Of 28 that gave an oxide, another nitride or nothing, it wrongly grew the conductor in 11 (4 with that crowding), and nothing in 14. With O₂ or O₃ as the only co-reactant, all 12 processes of Co, Cu, Ni and W really gave oxides, but it gave the metal in 7. It was off by a mean 122 K (23% of the absolute temperature; +89 K with its sign) in 11 lowest reported temperatures of growth, most of all on the nitrides, against 79 K for guessing their median. In 11 temperatures of decomposition, many only bounds and none on Cu or Ni, it was off by 264 K (51%; +264 K), or 135 K (26%; +84 K) with graphite, against 66 K. Those figures count as 650 °C the 2 that didn't grow below that, and the 7 that didn't decompose (1 with graphite)."], "members": [{"member": "Ir(100)", "note": "None up to 923 K in RPBE. Perhaps lower in rev-vdW-DF2, r²SCAN+rVV10 and optB88-vdW. The precursor's carbon has no sink in the model's main runs, so any that stays shuts the face, and limits the growth by assumption. A lack of deposition by the precursor alone, or a window's upper end, is therefore no sign that it's stable. In the other limit, if its carbon can also become graphite with no barrier, which may be too easy, the precursor alone first goes on depositing at 300 °C in rev-vdW-DF2. Only bare C atoms and chains become graphite, so any other fragments can jam the face, and delay that by over 100 K.", "rev-vdW-DF2": 323.0, "r²SCAN+rVV10": 323.0, "optB88-vdW": 323.0}, {"member": "Ir(111)", "note": "None up to 923 K in RPBE. Perhaps lower in rev-vdW-DF2, r²SCAN+rVV10 and optB88-vdW. The precursor's carbon has no sink in the model's main runs, so any that stays shuts the face, and limits the growth by assumption. A lack of deposition by the precursor alone, or a window's upper end, is therefore no sign that it's stable. In the other limit, if its carbon can also become graphite with no barrier, which may be too easy, the precursor alone first goes on depositing at 350 °C in rev-vdW-DF2. Only bare C atoms and chains become graphite, so any other fragments can jam the face, and delay that by over 100 K.", "rev-vdW-DF2": 323.0, "r²SCAN+rVV10": 323.0, "optB88-vdW": 323.0}, {"member": "Ir(211)", "note": "Perhaps lower in rev-vdW-DF2, r²SCAN+rVV10, optB88-vdW and RPBE. In the model all sites are alike, and each fragment and top has the best place that was found, so on this face every site can act as the step's edge, and the terraces have no paths of their own. As the precursor lands, a ligand already lets go of much of its hold on the metal, so its binding includes that, and its first barriers aren't those of the whole molecule. Whether a search finds such a form is partly chance, and can make similar precursors' binding differ by over 2 eV. The precursor's carbon has no sink in the model's main runs, so any that stays shuts the face, and limits the growth by assumption. A lack of deposition by the precursor alone, or a window's upper end, is therefore no sign that it's stable. In the other limit, if its carbon can also become graphite with no barrier, which may be too easy, the precursor alone first goes on depositing at 50 °C in rev-vdW-DF2. Only bare C atoms and chains become graphite, so any other fragments can jam the face, and delay that by over 100 K.", "rev-vdW-DF2": 323.0, "r²SCAN+rVV10": 323.0, "optB88-vdW": 323.0, "RPBE": 323.0}], "agreement": {"margin": 25.0, "all methods but RPBE": {"on_each_member's_sign": {"agree": 3, "disagree": 0}, "on_each_pair's_order": {"agree": 0, "disagree": 0, "too_close_to_tell": 3}}, "all methods": {"on_each_member's_sign": {"agree": 3, "disagree": 0}, "on_each_pair's_order": {"agree": 0, "disagree": 0, "too_close_to_tell": 3}}, "r²SCAN+rVV10 against rev-vdW-DF2": {"on_each_member's_sign": {"agree": 3, "disagree": 0}, "on_each_pair's_order": {"agree": 0, "disagree": 0, "too_close_to_tell": 3}, "mean_difference": 0.0, "mean_absolute_difference_as_percent_of_the_mean_size": 0.0, "mean_absolute_difference_in_changes_between_members_as_percent_of_their_mean_size": null}, "optB88-vdW against rev-vdW-DF2": {"on_each_member's_sign": {"agree": 3, "disagree": 0}, "on_each_pair's_order": {"agree": 0, "disagree": 0, "too_close_to_tell": 3}, "mean_difference": 0.0, "mean_absolute_difference_as_percent_of_the_mean_size": 0.0, "mean_absolute_difference_in_changes_between_members_as_percent_of_their_mean_size": null}}}, {"quantity": "the lowest temperature at which the precursor by itself goes on depositing if its carbon can also become graphite with no barrier, in K", "methods_and_checks": ["Our own mean-field simulations of thermal ALD on one face of the film, every 25 °C from 50 to 650 °C, with rate constants from plane-wave DFT: rev-vdW-DF2's structures and vibrations, and each functional's single points. Doses are 10 Pa of the precursor for 2 s and 100 Pa of each co-reactant for 10 s. optB88-vdW is close kin to rev-vdW-DF2, and RPBE has no dispersion, which can give a molecule a false barrier to landing. The model has only the film's own surface and buries free carbon only where a quantity says so, so it can miss the decomposition that ends a real window. It assumes that by-products never return, so that an uphill cycle can run, that a dose of Si or B limits itself, and that just one layer of a compound film can react in a cycle, and mixes freely. It also assumes that H and a co-reactant's own species don't crowd the precursor's, though in DFT's layers they do. Many windows rest on that, so a note gives rev-vdW-DF2's value with shared crowding where it differs. Each cycle has its own list of steps, whose choice can change a carbon-bearing precursor's growth hundreds of times, and decide whether there is any. A full layer can jam, since a step's products need their whole size in it, which can give a false lack of growth. Growth can be very sensitive to those sizes: making one residue 7% smaller cut one cycle's a hundredfold, and giving fragments that differ only in H their own sizes, in place of one, moved some onsets by over 200 K, in several functionals alike. Growth counts as the film's where it's near its composition, the precursor doesn't go on depositing with its residues, and no one foreign solid stays favoured, with over one atom a nm² of its foreign elements on the face, through all the doses (in unlimited growth, the precursor's) of the last cycle, or of most of the last ones where they swing. One usually is after some dose, so a real film may be impure. Growth doesn't count as self-limited where a longer dose of the precursor, or of a co-reactant with Al or Zn, was found to raise the deposit steeply, to several layers. All four functionals put every checked deposition from a halide, a carbonyl or RuO4 too far uphill, by about half of its enthalpy's mean size, so a lack of growth, or etching, may be false even where they agree. This model missed our pass mark against published processes (70% of each outcome right, and temperatures within 50 K, better than guessing their median and 75% in order). So did an earlier version, whose cases guided its changes. It ran at its own doses, on flat faces, and is fitted to no case, but wasn't built blind to any. Growth counted, self-limited or not, at any temperature that the paper tried, unless one foreign solid stayed favoured. The figures are rev-vdW-DF2's. Its new cases are too few for a pass. Of 6 processes that grew the metal, it grew it in 3, but all of those are just old cases with one more dose. In 6 that grew an oxide or a nitride, it grew no metal, but nothing else either. For 7 precursors, its temperatures of decomposition were a mean 219 K from the published ones (42% of the absolute temperature; +162 K with its sign), or 120 K (23%; +40 K) if their carbon can become graphite, against 85 K for guessing their median. Many of the published ones are only upper bounds, and one is disputed. On the old cases, which are no test of the changes, it grew the metal in 19 of the 24 that did (RPBE in 4, and rev-vdW-DF2 in 2 if every adsorbate crowds every other), and wrongly in 3 of the 11 that didn't. It was off by 78 K (16%; +58 K) in 18 lowest reported temperatures of growth, against 47 K for guessing, and by 267 K (50%; +255 K) in 8 of decomposition, or 126 K (24%; +37 K) with graphite, against 86 K. Temperatures outside 50 to 650 °C count as those ends, and without graphite 9 of the 15 precursors didn't decompose below 650 °C. Most of the processes that grew the metal burn the ligands of Ru, Rh or Ir, and none confirms the model's growth from a chloride, or of a silicide or an aluminide. The model also missed our pass mark on published processes for Co, Cu, Ni, Pt, W and four nitrides, with no silicide or aluminide among them. They were listed beforehand, but the model was then changed after runs on closely related cycles, and a few weren't calculated. In rev-vdW-DF2 it grew the metal in 13 of 15 that did (7 if every adsorbate crowds every other, and 4 in RPBE), though two of those were only a Cu precursor's own decomposition. The count stayed at 13 until more of nitrogen's steps were added, which made it 14, but that came after these results had been seen, so the gain is no test. It grew the metal in just 2 of 12 more that had been set aside as poorer tests. It grew a conducting nitride in 2 of 10 that did, and only from 450 °C. Of 28 that gave an oxide, another nitride or nothing, it wrongly grew the conductor in 11 (4 with that crowding), and nothing in 14. With O₂ or O₃ as the only co-reactant, all 12 processes of Co, Cu, Ni and W really gave oxides, but it gave the metal in 7. It was off by a mean 122 K (23% of the absolute temperature; +89 K with its sign) in 11 lowest reported temperatures of growth, most of all on the nitrides, against 79 K for guessing their median. In 11 temperatures of decomposition, many only bounds and none on Cu or Ni, it was off by 264 K (51%; +264 K), or 135 K (26%; +84 K) with graphite, against 66 K. Those figures count as 650 °C the 2 that didn't grow below that, and the 7 that didn't decompose (1 with graphite)."], "members": [{"member": "Ir(100)", "note": "No temperature can be given in RPBE. The precursor's carbon has no sink in the model's main runs, so any that stays shuts the face, and limits the growth by assumption. A lack of deposition by the precursor alone, or a window's upper end, is therefore no sign that it's stable. In the other limit, if its carbon can also become graphite with no barrier, which may be too easy, the precursor alone first goes on depositing at 300 °C in rev-vdW-DF2. Only bare C atoms and chains become graphite, so any other fragments can jam the face, and delay that by over 100 K.", "rev-vdW-DF2": 573.0, "r²SCAN+rVV10": 623.0, "optB88-vdW": 573.0}, {"member": "Ir(111)", "note": "No temperature can be given in RPBE. The precursor's carbon has no sink in the model's main runs, so any that stays shuts the face, and limits the growth by assumption. A lack of deposition by the precursor alone, or a window's upper end, is therefore no sign that it's stable. In the other limit, if its carbon can also become graphite with no barrier, which may be too easy, the precursor alone first goes on depositing at 350 °C in rev-vdW-DF2. Only bare C atoms and chains become graphite, so any other fragments can jam the face, and delay that by over 100 K.", "rev-vdW-DF2": 623.0, "r²SCAN+rVV10": 673.0, "optB88-vdW": 623.0}, {"member": "Ir(211)", "note": "Perhaps lower in rev-vdW-DF2 and optB88-vdW. In the model all sites are alike, and each fragment and top has the best place that was found, so on this face every site can act as the step's edge, and the terraces have no paths of their own. As the precursor lands, a ligand already lets go of much of its hold on the metal, so its binding includes that, and its first barriers aren't those of the whole molecule. Whether a search finds such a form is partly chance, and can make similar precursors' binding differ by over 2 eV. The precursor's carbon has no sink in the model's main runs, so any that stays shuts the face, and limits the growth by assumption. A lack of deposition by the precursor alone, or a window's upper end, is therefore no sign that it's stable. In the other limit, if its carbon can also become graphite with no barrier, which may be too easy, the precursor alone first goes on depositing at 50 °C in rev-vdW-DF2. Only bare C atoms and chains become graphite, so any other fragments can jam the face, and delay that by over 100 K.", "rev-vdW-DF2": 323.0, "r²SCAN+rVV10": 748.0, "optB88-vdW": 323.0, "RPBE": 398.0}], "agreement": {"margin": 25.0, "all methods but RPBE": {"on_each_member's_sign": {"agree": 3, "disagree": 0}, "on_each_pair's_order": {"agree": 1, "disagree": 2}}, "all methods": {"on_each_member's_sign": {"agree": 3, "disagree": 0}, "on_each_pair's_order": {"agree": 1, "disagree": 2}}, "r²SCAN+rVV10 against rev-vdW-DF2": {"on_each_member's_sign": {"agree": 3, "disagree": 0}, "on_each_pair's_order": {"agree": 1, "disagree": 2}, "mean_difference": 175.0, "mean_absolute_difference_as_percent_of_the_mean_size": 34.6, "mean_absolute_difference_in_changes_between_members_as_percent_of_their_mean_size": 125.0}, "optB88-vdW against rev-vdW-DF2": {"on_each_member's_sign": {"agree": 3, "disagree": 0}, "on_each_pair's_order": {"agree": 3, "disagree": 0}, "mean_difference": 0.0, "mean_absolute_difference_as_percent_of_the_mean_size": 0.0, "mean_absolute_difference_in_changes_between_members_as_percent_of_their_mean_size": 0.0}}}, {"quantity": "the width of the film's window of self-limited growth up to 400 °C, in K (25 for each temperature in it)", "methods_and_checks": ["Our own mean-field simulations of thermal ALD on one face of the film, every 25 °C from 50 to 650 °C, with rate constants from plane-wave DFT: rev-vdW-DF2's structures and vibrations, and each functional's single points. Doses are 10 Pa of the precursor for 2 s and 100 Pa of each co-reactant for 10 s. optB88-vdW is close kin to rev-vdW-DF2, and RPBE has no dispersion, which can give a molecule a false barrier to landing. The model has only the film's own surface and buries free carbon only where a quantity says so, so it can miss the decomposition that ends a real window. It assumes that by-products never return, so that an uphill cycle can run, that a dose of Si or B limits itself, and that just one layer of a compound film can react in a cycle, and mixes freely. It also assumes that H and a co-reactant's own species don't crowd the precursor's, though in DFT's layers they do. Many windows rest on that, so a note gives rev-vdW-DF2's value with shared crowding where it differs. Each cycle has its own list of steps, whose choice can change a carbon-bearing precursor's growth hundreds of times, and decide whether there is any. A full layer can jam, since a step's products need their whole size in it, which can give a false lack of growth. Growth can be very sensitive to those sizes: making one residue 7% smaller cut one cycle's a hundredfold, and giving fragments that differ only in H their own sizes, in place of one, moved some onsets by over 200 K, in several functionals alike. Growth counts as the film's where it's near its composition, the precursor doesn't go on depositing with its residues, and no one foreign solid stays favoured, with over one atom a nm² of its foreign elements on the face, through all the doses (in unlimited growth, the precursor's) of the last cycle, or of most of the last ones where they swing. One usually is after some dose, so a real film may be impure. Growth doesn't count as self-limited where a longer dose of the precursor, or of a co-reactant with Al or Zn, was found to raise the deposit steeply, to several layers. All four functionals put every checked deposition from a halide, a carbonyl or RuO4 too far uphill, by about half of its enthalpy's mean size, so a lack of growth, or etching, may be false even where they agree. This model missed our pass mark against published processes (70% of each outcome right, and temperatures within 50 K, better than guessing their median and 75% in order). So did an earlier version, whose cases guided its changes. It ran at its own doses, on flat faces, and is fitted to no case, but wasn't built blind to any. Growth counted, self-limited or not, at any temperature that the paper tried, unless one foreign solid stayed favoured. The figures are rev-vdW-DF2's. Its new cases are too few for a pass. Of 6 processes that grew the metal, it grew it in 3, but all of those are just old cases with one more dose. In 6 that grew an oxide or a nitride, it grew no metal, but nothing else either. For 7 precursors, its temperatures of decomposition were a mean 219 K from the published ones (42% of the absolute temperature; +162 K with its sign), or 120 K (23%; +40 K) if their carbon can become graphite, against 85 K for guessing their median. Many of the published ones are only upper bounds, and one is disputed. On the old cases, which are no test of the changes, it grew the metal in 19 of the 24 that did (RPBE in 4, and rev-vdW-DF2 in 2 if every adsorbate crowds every other), and wrongly in 3 of the 11 that didn't. It was off by 78 K (16%; +58 K) in 18 lowest reported temperatures of growth, against 47 K for guessing, and by 267 K (50%; +255 K) in 8 of decomposition, or 126 K (24%; +37 K) with graphite, against 86 K. Temperatures outside 50 to 650 °C count as those ends, and without graphite 9 of the 15 precursors didn't decompose below 650 °C. Most of the processes that grew the metal burn the ligands of Ru, Rh or Ir, and none confirms the model's growth from a chloride, or of a silicide or an aluminide. The model also missed our pass mark on published processes for Co, Cu, Ni, Pt, W and four nitrides, with no silicide or aluminide among them. They were listed beforehand, but the model was then changed after runs on closely related cycles, and a few weren't calculated. In rev-vdW-DF2 it grew the metal in 13 of 15 that did (7 if every adsorbate crowds every other, and 4 in RPBE), though two of those were only a Cu precursor's own decomposition. The count stayed at 13 until more of nitrogen's steps were added, which made it 14, but that came after these results had been seen, so the gain is no test. It grew the metal in just 2 of 12 more that had been set aside as poorer tests. It grew a conducting nitride in 2 of 10 that did, and only from 450 °C. Of 28 that gave an oxide, another nitride or nothing, it wrongly grew the conductor in 11 (4 with that crowding), and nothing in 14. With O₂ or O₃ as the only co-reactant, all 12 processes of Co, Cu, Ni and W really gave oxides, but it gave the metal in 7. It was off by a mean 122 K (23% of the absolute temperature; +89 K with its sign) in 11 lowest reported temperatures of growth, most of all on the nitrides, against 79 K for guessing their median. In 11 temperatures of decomposition, many only bounds and none on Cu or Ni, it was off by 264 K (51%; +264 K), or 135 K (26%; +84 K) with graphite, against 66 K. Those figures count as 650 °C the 2 that didn't grow below that, and the 7 that didn't decompose (1 with graphite)."], "members": [{"member": "Ir(100)", "note": "With shared crowding, 0 K. The precursor's own deposition leaves 225 K of rev-vdW-DF2's window if its carbon can also become graphite with no barrier. At 225 °C rev-vdW-DF2 favours solid C after Ir(EtCp)(chd), by 0.38 eV an atom; and IrO2 after O2, by 0.49 eV an atom. The model keeps such atoms on top, for another dose to remove, so a real film may be less pure, or that solid. The precursor's carbon has no sink in the model's main runs, so any that stays shuts the face, and limits the growth by assumption. A lack of deposition by the precursor alone, or a window's upper end, is therefore no sign that it's stable. In the other limit, if its carbon can also become graphite with no barrier, which may be too easy, the precursor alone first goes on depositing at 300 °C in rev-vdW-DF2. Only bare C atoms and chains become graphite, so any other fragments can jam the face, and delay that by over 100 K. IrO2 or IrO3 leaves as fast as its vapour pressure in the model allows at 325 to 650 °C in rev-vdW-DF2; 500 to 650 °C in r²SCAN+rVV10; 350 to 650 °C in optB88-vdW. That rate is an upper bound, and the pressure can be several powers of ten off, so any etching, onset or end of growth there is unsure. Up to 400 °C the film is etched as IrO3 in only some functionals (400 °C in rev-vdW-DF2; 400 °C in optB88-vdW; 50 to 400 °C in RPBE), so that may be their error. At 50 °C that gas's vapour pressure is about 1e-21 Pa in rev-vdW-DF2, 1e-30 Pa in r²SCAN+rVV10, 1e-22 Pa in optB88-vdW and 1e2 Pa in RPBE.", "rev-vdW-DF2": 275.0, "r²SCAN+rVV10": 250.0, "optB88-vdW": 250.0, "RPBE": 0.0}, {"member": "Ir(111)", "note": "With shared crowding, 0 K. The precursor's own deposition leaves 75 K of rev-vdW-DF2's window if its carbon can also become graphite with no barrier. At 325 °C rev-vdW-DF2 favours solid C after Ir(EtCp)(chd), by 0.67 eV an atom; and IrO2 after O2, by 0.40 eV an atom. The model keeps such atoms on top, for another dose to remove, so a real film may be less pure, or that solid. The precursor's carbon has no sink in the model's main runs, so any that stays shuts the face, and limits the growth by assumption. A lack of deposition by the precursor alone, or a window's upper end, is therefore no sign that it's stable. In the other limit, if its carbon can also become graphite with no barrier, which may be too easy, the precursor alone first goes on depositing at 350 °C in rev-vdW-DF2. Only bare C atoms and chains become graphite, so any other fragments can jam the face, and delay that by over 100 K. IrO2 or IrO3 leaves as fast as its vapour pressure in the model allows at 325 to 650 °C in rev-vdW-DF2; 500 to 650 °C in r²SCAN+rVV10; 325 to 650 °C in optB88-vdW. That rate is an upper bound, and the pressure can be several powers of ten off, so any etching, onset or end of growth there is unsure. Up to 400 °C the film is etched as IrO3 in only some functionals (375 to 400 °C in rev-vdW-DF2; 50 to 400 °C in RPBE), so that may be their error. At 50 °C that gas's vapour pressure is about 1e-21 Pa in rev-vdW-DF2, 1e-30 Pa in r²SCAN+rVV10, 1e-22 Pa in optB88-vdW and 1e2 Pa in RPBE.", "rev-vdW-DF2": 100.0, "r²SCAN+rVV10": 125.0, "optB88-vdW": 100.0, "RPBE": 0.0}, {"member": "Ir(211)", "note": "In the model all sites are alike, and each fragment and top has the best place that was found, so on this face every site can act as the step's edge, and the terraces have no paths of their own. As the precursor lands, a ligand already lets go of much of its hold on the metal, so its binding includes that, and its first barriers aren't those of the whole molecule. Whether a search finds such a form is partly chance, and can make similar precursors' binding differ by over 2 eV. The precursor's carbon has no sink in the model's main runs, so any that stays shuts the face, and limits the growth by assumption. A lack of deposition by the precursor alone, or a window's upper end, is therefore no sign that it's stable. In the other limit, if its carbon can also become graphite with no barrier, which may be too easy, the precursor alone first goes on depositing at 50 °C in rev-vdW-DF2. Only bare C atoms and chains become graphite, so any other fragments can jam the face, and delay that by over 100 K. IrO2 or IrO3 leaves as fast as its vapour pressure in the model allows at 325 to 650 °C in rev-vdW-DF2; 500 to 650 °C in r²SCAN+rVV10; 325 to 650 °C in optB88-vdW. That rate is an upper bound, and the pressure can be several powers of ten off, so any etching, onset or end of growth there is unsure. Growth counts as self-limited at 175 to 300 °C in optB88-vdW, though it's unlimited at a lower temperature. Only thresholds tell the two apart, so it may still rise in step with the dose. Up to 400 °C the film is etched as IrO3 in only some functionals (375 to 400 °C in rev-vdW-DF2; 400 °C in optB88-vdW; 225 to 400 °C in RPBE), so that may be their error. At 225 °C that gas's vapour pressure is about 1e-9 Pa in rev-vdW-DF2, 1e-16 Pa in r²SCAN+rVV10, 1e-10 Pa in optB88-vdW and 1e5 Pa in RPBE. In rev-vdW-DF2 at 125 to 475 °C the cycles leave over 1.5 units of adsorbed oxide on each nm². It's crowded by its footprint, a rough rule on which the growth can depend strongly.", "rev-vdW-DF2": 0.0, "r²SCAN+rVV10": 25.0, "optB88-vdW": 0.0, "RPBE": 50.0}], "agreement": {"margin": 25.0, "all methods but RPBE": {"on_each_member's_sign": {"agree": 2, "disagree": 0, "too_close_to_tell": 1}, "on_each_pair's_order": {"agree": 3, "disagree": 0}}, "all methods": {"on_each_member's_sign": {"agree": 0, "disagree": 0, "too_close_to_tell": 3}, "on_each_pair's_order": {"agree": 0, "disagree": 2, "too_close_to_tell": 1}}, "r²SCAN+rVV10 against rev-vdW-DF2": {"on_each_member's_sign": {"agree": 2, "disagree": 0, "too_close_to_tell": 1}, "on_each_pair's_order": {"agree": 3, "disagree": 0}, "mean_difference": 8.33, "mean_absolute_difference_as_percent_of_the_mean_size": 20.0, "mean_absolute_difference_in_changes_between_members_as_percent_of_their_mean_size": 18.2}, "optB88-vdW against rev-vdW-DF2": {"on_each_member's_sign": {"agree": 2, "disagree": 0, "too_close_to_tell": 1}, "on_each_pair's_order": {"agree": 3, "disagree": 0}, "mean_difference": -8.33, "mean_absolute_difference_as_percent_of_the_mean_size": 6.7, "mean_absolute_difference_in_changes_between_members_as_percent_of_their_mean_size": 9.1}, "RPBE against rev-vdW-DF2": {"on_each_member's_sign": {"agree": 0, "disagree": 0, "too_close_to_tell": 3}, "on_each_pair's_order": {"agree": 0, "disagree": 2, "too_close_to_tell": 1}, "mean_difference": -108.0, "mean_absolute_difference_as_percent_of_the_mean_size": 113.3, "mean_absolute_difference_in_changes_between_members_as_percent_of_their_mean_size": 118.2}}}]}